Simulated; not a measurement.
{"material": "P6₃mc ZnS(10-10) [4H polytype] on Cmcm MgTi₂O₅(001)", "family": "junctions of semiconductors and insulators", "design": {"substrate": "MgTi2O5", "film": "ZnS P6_3mc", "fit": 1}, "method": "One abrupt interface between two stoichiometric slabs in vacuum, at 0 K, with the film strained to the substrate. Indices are on the axes of each space group's standard setting. Each crystal was relaxed beforehand in r²SCAN+rVV10 in VASP. The learned potential PET-MAD ranked its faces and endings, and with D3 chose the arrangement, and but for magnetic metals and some other magnets set the film's thinning and inner displacements and each slab's far face, which DFT holds as they are. r²SCAN+rVV10 in our DFT code (PAW, 480 eV, dipole correction) relaxed up to 6 Å on each side of the interface, and the same atoms of each slab alone, for up to three pairs of endings. The values are those of the pair with the highest work of separation less the cost of its two cuts, which is the potential's less what the bare slabs gain in DFT. Band edges are those of the unstrained bulk crystals in HSE06, plus any spin–orbit shift from r²SCAN in VASP, lined up by the atoms' potentials in each slab's middle, and followed to the interface along any field there.", "check_against_measurements": {"summary": "The valence offsets were compared with published measurements on 103 pairs, whatever face was measured, and the conduction offsets on 40, many of them derived from measured gaps. They were 0.91 and 0.93 eV off (root mean square). Half of the valence offsets were within 0.38 eV, but 19 missed by over 1 eV, and the worst by 3.9 eV. Sorted afterwards, those with a face that is said to be made neutral by a partly filled plane, or with a warning of a field, did no better than predicting no change, and those with a gap of over 6 eV were about 1.2 eV off. The work and the dipole are unchecked. About a fifth of the library was added after this comparison: most of its magnets, ordered alloys and semimetals, every crystal of over 24 atoms, and those with Pr, Nd or a noble gas.", "properties": {"valence offset": {"bar": "missed, with a mean error in a change of 0.92 eV, against a bar of 0.35 and 1.76 for predicting no change", "least_change_taken_as_resolved": "0.95 eV"}, "conduction offset": {"bar": "missed, with a mean error in a change of 0.70 eV, against a bar of 0.35 and 1.42 for predicting no change", "least_change_taken_as_resolved": "0.95 eV"}}}, "known_limit": "Our DFT code often warns that a k-mesh, which is shifted off Γ, lacks the crystal's symmetry. For 107 bulk crystals with that warning, the HSE06 gaps were within 0.1 eV of VASP's. Its effect on the slabs is untested.", "warnings": ["Nothing tests how far the two crystals would react in time, or whether this interface could be grown. Other faces, endings or oxygen contents can give very different values."], "substrate": {"formula": "MgTi2O5", "space_group": "Cmcm", "lattice_lengths_A": [3.732, 9.705, 9.969], "face": "(001)", "cells_in_the_ending": 1, "outer_planes_before_relaxing": "MgO, O at 1.4 Å, TiO at 1.8 Å", "on_the_relaxed_bare_face": "each element's outermost atom lies at a depth of 0.0 Å for O, 0.1 Å for Mg and 1.7 Å for Ti", "hse06_gap_eV": 4.45, "r2scan_rvv10_gap_without_spin_orbit_coupling_eV": 3.23, "spin_orbit_coupling_included": false, "bare_ionisation_energy_eV": 6.24, "bare_electron_affinity_eV": 1.79}, "film": {"formula": "ZnS", "space_group": "P6_3mc", "lattice_lengths_A": [3.796, 3.796, 12.425], "face": "(10-10)", "cells_in_the_ending": 1, "outer_planes_before_relaxing": "ZnS, Zn₂S₂ at 1.1 Å, ZnS at 2.2 Å", "on_the_relaxed_bare_face": "each element's outermost atom lies at a depth of 0.0 Å for S and 0.8 Å for Zn", "note": "The lattice lengths are the unstrained crystal's, and the bare levels the strained film's.", "hse06_gap_eV": 3.44, "r2scan_rvv10_gap_without_spin_orbit_coupling_eV": 2.73, "spin_orbit_coupling_included": true, "bare_ionisation_energy_eV": 6.83, "bare_electron_affinity_eV": 3.39}, "fit": "2 cells of ZnS(10-10) on 5 of MgTi₂O₅(001), with [1-210] along [310], in 90.5 Å² and 256 atoms; the film is strained by +0.9% and −4.9% in the plane and +1.8% along its normal", "values": {"valence_offset_eV": 0.83, "conduction_offset_eV": -0.18, "work_of_separation_J_per_m2": 0.54, "shortest_distance_across_A": 1.95, "interface_dipole_eV": 1.41, "alignment": "straddling (type I), with the lower conduction edge in ZnS and the higher valence edge in ZnS"}, "standard_errors": {}, "definitions": {"valence_offset_eV": "The film's valence edge less the substrate's.", "conduction_offset_eV": "The film's conduction edge less the substrate's.", "work_of_separation_J_per_m2": "The energy to part the interface into two relaxed slabs, with the film still strained.", "shortest_distance_across_A": "The shortest distance between an atom of the substrate and one of the film.", "interface_dipole_eV": "How far joining raises the film's levels against the substrate's, from where a common vacuum level puts them."}, "search": ["the learned potential PET-MAD, with D3's dispersion, relaxed 32 placings of 2 pairs of endings, and has a work of separation of 0.59 J/m² for this one", "MgTi₂O₅ ends, before relaxing and in one cell of its face, in MgO, O at 1.4 Å, TiO at 1.8 Å", "ZnS ends, before relaxing and in one cell of its face, in ZnS, Zn₂S₂ at 1.1 Å, ZnS at 2.2 Å", "this ZnS is the 4H polytype, with four planes of anions to a repeat"], "other_endings": ["in the same DFT with MgTi₂O₅ ending in O, TiO at 0.5 Å, TiO at 1.8 Å, O at 2.3 Å, which ranks 0.08 J/m² behind: valence offset +1.93 eV, conduction offset +0.92 eV, dipole +0.67 eV and work of separation 0.46 J/m², with a bare ionisation energy of 8.08 eV for MgTi₂O₅ and Zn–O nearest across (its joined cell's furthest atom, of Zn, moved 0.70 Å)"], "bonding": "shortest distance across 1.95 Å (Zn–O, the film's atom first); contacts within 1.17 times their covalent radii and 0.7 Å of both atoms' shortest: Zn–O 2.2 per nm² at 1.95–2.00 Å, S–Mg 2.2 per nm² at 2.46–2.58 Å, Zn–Mg 1.1 per nm² at 2.65 Å", "structure": {"cell_A": [[5.597, 4.853, 0.0], [-7.463, 9.705, 0.0], [0.0, 0.0, 53.76]], "symbols": "O Ti O O Ti O Mg O O Ti O O Ti O Mg O O Ti O O Ti O Mg O O Ti O O Ti O Mg O O Ti O O Ti O Mg O O Ti O O Ti O Mg O O Ti O O Ti O Mg O O Ti O O Ti O Mg O O Ti O O Ti O Mg O O Ti O O Ti O Mg O O Ti O O Ti O Mg O O Ti O O Ti O Mg O O Ti O O Ti O Mg O O Ti O O Ti O Mg O O Ti O O Ti O Mg O O Ti O O Ti O Mg O O Ti O O Ti O Mg O O Ti O O Ti O Mg O O Ti O O Ti O Mg O O Ti O O Ti O Mg O Zn S Zn Zn S S Zn S Zn S Zn Zn S S Zn S Zn S Zn Zn S S Zn S Zn S Zn Zn S S Zn S Zn S Zn Zn S S Zn S Zn S Zn Zn S S Zn S Zn S Zn Zn S S Zn S Zn S Zn Zn S S Zn S Zn S Zn Zn S S Zn S Zn S Zn Zn S S Zn S Zn S Zn Zn S S Zn S Zn S Zn Zn S S Zn S", "substrate_atoms": 160, "positions_from_the_learned_potential_A": [[-1.87, 14.13, 7.06], [-0.0, 10.93, 7.71], [-1.87, 11.48, 7.54], [-5.6, 7.88, 8.8], [-1.87, 13.19, 8.72], [-0.0, 10.13, 9.35], [-0.0, 11.63, 10.7], [-1.87, 12.45, 10.65], [-0.0, 10.16, 12.03], [-1.87, 13.26, 12.49], [-5.6, 7.9, 12.54], [-1.87, 11.51, 13.78], [0.0, 11.0, 13.83], [-1.87, 14.1, 14.29], [-1.87, 12.65, 15.65], [0.0, 11.82, 15.65], [-1.87, 14.1, 17.01], [0.0, 11.0, 17.48], [-1.87, 11.51, 17.52], [-5.6, 7.9, 18.77], [-1.87, 13.26, 18.81], [-0.0, 10.16, 19.28], [0.01, 11.6, 20.66], [-1.88, 12.44, 20.67], [-0.01, 10.16, 22.02], [-1.88, 13.22, 22.47], [-5.62, 7.93, 22.54], [-1.88, 11.48, 23.73], [0.04, 11.02, 23.9], [-1.92, 14.12, 24.39], [-1.86, 12.49, 25.47], [0.02, 11.97, 25.5], [-0.0, 9.28, 7.06], [1.86, 6.07, 7.71], [0.0, 6.62, 7.54], [1.87, 7.88, 8.8], [-0.0, 8.33, 8.72], [1.86, 5.28, 9.35], [1.87, 6.78, 10.7], [0.0, 7.6, 10.65], [1.87, 5.31, 12.03], [-0.0, 8.41, 12.49], [1.87, 7.9, 12.54], [-0.0, 6.66, 13.78], [1.87, 6.15, 13.83], [-0.0, 9.25, 14.29], [0.0, 7.8, 15.65], [1.87, 6.97, 15.65], [-0.0, 9.25, 17.01], [1.87, 6.15, 17.48], [-0.0, 6.66, 17.52], [1.87, 7.9, 18.77], [-0.0, 8.41, 18.81], [1.87, 5.31, 19.28], [1.87, 6.75, 20.65], [0.01, 7.6, 20.63], [1.91, 5.25, 21.99], [0.03, 8.45, 22.46], [1.89, 7.91, 22.47], [0.06, 6.65, 23.69], [1.88, 6.1, 23.74], [0.1, 9.25, 24.34], [0.03, 7.68, 25.51], [1.97, 6.83, 25.56], [-3.73, 9.28, 7.06], [-1.87, 6.07, 7.71], [-3.73, 6.62, 7.54], [-1.87, 7.88, 8.8], [-3.73, 8.33, 8.72], [-1.87, 5.28, 9.35], [-1.87, 6.78, 10.7], [-3.73, 7.6, 10.65], [-1.87, 5.31, 12.03], [-3.73, 8.41, 12.49], [-1.87, 7.9, 12.54], [-3.73, 6.66, 13.78], [-1.87, 6.15, 13.83], [-3.73, 9.25, 14.29], [-3.73, 7.8, 15.65], [-1.87, 6.97, 15.65], [-3.73, 9.25, 17.01], [-1.87, 6.15, 17.48], [-3.73, 6.66, 17.52], [-1.87, 7.9, 18.77], [-3.73, 8.41, 18.81], [-1.87, 5.31, 19.28], [-1.86, 6.79, 20.62], [-3.74, 7.61, 20.65], [-1.83, 5.33, 21.91], [-3.74, 8.42, 22.48], [-1.85, 7.94, 22.52], [-3.74, 6.67, 23.67], [-1.86, 6.25, 23.8], [-3.73, 9.25, 24.38], [-3.7, 7.74, 25.65], [-1.86, 7.09, 25.42], [1.86, 4.43, 7.06], [-3.73, 10.93, 7.71], [1.87, 1.77, 7.54], [-3.73, 12.74, 8.8], [1.86, 3.48, 8.72], [-3.73, 10.13, 9.35], [-3.73, 11.63, 10.7], [1.87, 2.74, 10.65], [-3.73, 10.16, 12.03], [1.87, 3.56, 12.49], [-3.73, 12.75, 12.54], [1.87, 1.81, 13.78], [-3.73, 11.0, 13.83], [1.87, 4.4, 14.29], [1.87, 2.95, 15.65], [-3.73, 11.82, 15.65], [1.87, 4.4, 17.01], [-3.73, 11.0, 17.48], [1.87, 1.81, 17.52], [-3.73, 12.75, 18.77], [1.87, 3.56, 18.81], [-3.73, 10.16, 19.28], [-3.74, 11.57, 20.68], [1.87, 2.7, 20.64], [-3.78, 10.15, 22.06], [1.85, 3.51, 22.46], [-3.75, 12.73, 22.55], [1.81, 1.77, 23.8], [-3.75, 10.99, 23.92], [1.84, 4.37, 24.32], [1.83, 2.84, 25.52], [-3.75, 11.92, 25.6], [-1.87, 4.43, 7.06], [-0.0, 1.22, 7.71], [3.73, 6.62, 7.54], [-0.0, 3.03, 8.8], [-1.87, 3.48, 8.72], [-0.0, 0.43, 9.35], [-0.0, 1.93, 10.7], [-1.87, 2.74, 10.65], [-0.0, 0.46, 12.03], [-1.87, 3.56, 12.49], [-0.0, 3.04, 12.54], [3.73, 6.66, 13.78], [0.0, 1.29, 13.83], [-1.87, 4.4, 14.29], [-1.87, 2.95, 15.65], [0.0, 2.12, 15.65], [-1.87, 4.4, 17.01], [0.0, 1.29, 17.48], [3.73, 6.66, 17.52], [-0.0, 3.04, 18.77], [-1.87, 3.56, 18.81], [-0.0, 0.46, 19.28], [-0.01, 1.88, 20.67], [-1.86, 2.71, 20.61], [-0.02, 0.43, 22.07], [-1.85, 3.64, 22.39], [0.0, 3.05, 22.49], [3.74, 6.66, 23.69], [-0.05, 1.26, 23.84], [-1.88, 4.46, 24.18], [-1.96, 3.0, 25.35], [-0.1, 2.3, 25.71], [-3.53, 9.11, 45.96], [-4.71, 10.74, 46.7], [-3.83, 12.57, 45.58], [-0.1, 7.69, 44.74], [2.27, 4.67, 45.45], [-1.36, 9.43, 45.36], [3.44, 6.16, 44.24], [1.96, 8.14, 44.08], [-1.9, 10.08, 43.08], [-3.26, 11.9, 43.25], [-5.09, 11.19, 42.01], [-1.38, 6.36, 41.9], [1.0, 3.34, 41.97], [-2.75, 8.21, 42.0], [1.91, 5.13, 40.84], [0.52, 6.97, 40.81], [-3.22, 8.77, 39.78], [-4.6, 10.61, 39.81], [-3.69, 12.4, 38.65], [0.04, 7.54, 38.62], [2.4, 4.55, 38.64], [-1.33, 9.4, 38.63], [3.31, 6.34, 37.49], [1.92, 8.19, 37.47], [-1.82, 9.98, 36.44], [-3.21, 11.83, 36.46], [-5.09, 11.18, 35.3], [-1.36, 6.33, 35.28], [1.0, 3.34, 35.3], [-2.73, 8.19, 35.29], [1.91, 5.13, 34.14], [0.52, 6.97, 34.12], [-3.22, 8.77, 33.09], [-4.6, 10.61, 33.11], [-3.72, 12.42, 32.03], [-0.01, 7.55, 31.93], [2.43, 4.6, 31.91], [-1.37, 9.41, 31.9], [3.31, 6.46, 30.79], [1.89, 8.24, 30.86], [-1.77, 9.74, 29.58], [-3.15, 11.73, 29.86], [-5.21, 11.38, 29.1], [-1.68, 6.33, 28.57], [1.33, 3.59, 28.42], [-3.0, 8.22, 28.37], [1.95, 5.9, 27.28], [0.26, 7.19, 27.89], [-0.73, 11.54, 45.96], [-1.91, 13.17, 46.7], [-6.63, 10.14, 45.58], [-2.9, 5.27, 44.74], [-0.53, 2.25, 45.45], [-4.16, 7.0, 45.36], [0.64, 3.73, 44.24], [-0.83, 5.71, 44.08], [-4.7, 7.66, 43.08], [-6.06, 9.47, 43.25], [-2.29, 13.62, 42.01], [1.42, 8.78, 41.9], [3.79, 5.77, 41.97], [0.05, 10.64, 42.0], [-0.89, 2.7, 40.84], [-2.27, 4.55, 40.81], [-0.42, 11.19, 39.78], [-1.81, 13.04, 39.81], [-6.49, 9.97, 38.65], [-2.76, 5.12, 38.62], [-0.4, 2.12, 38.64], [-4.13, 6.98, 38.63], [0.51, 3.92, 37.49], [-0.87, 5.76, 37.47], [-4.62, 7.55, 36.44], [-6.0, 9.4, 36.46], [-2.29, 13.61, 35.3], [1.44, 8.76, 35.28], [3.8, 5.76, 35.3], [0.07, 10.62, 35.29], [-0.89, 2.7, 34.14], [-2.27, 4.55, 34.12], [-0.42, 11.19, 33.09], [-1.81, 13.04, 33.11], [-6.52, 10.02, 32.03], [-2.78, 5.15, 31.97], [-0.35, 2.21, 31.89], [-4.16, 7.01, 31.94], [0.53, 4.05, 30.71], [-0.96, 5.78, 30.77], [-4.67, 7.45, 29.71], [-6.03, 9.43, 29.81], [-2.52, 13.74, 29.21], [1.41, 8.97, 28.7], [3.87, 5.86, 28.55], [-0.06, 10.7, 28.48], [-0.59, 2.77, 27.6], [-2.25, 4.39, 27.5]], "relaxed_positions_A": [[-1.87, 14.13, 7.06], [-0.0, 10.93, 7.71], [-1.87, 11.48, 7.54], [-5.6, 7.88, 8.8], [-1.87, 13.19, 8.72], [-0.0, 10.13, 9.35], [-0.0, 11.63, 10.7], [-1.87, 12.45, 10.65], [0.0, 10.16, 12.03], [-1.87, 13.26, 12.49], [-5.6, 7.9, 12.54], [-1.87, 11.51, 13.78], [0.0, 11.0, 13.83], [-1.87, 14.1, 14.29], [-1.87, 12.65, 15.65], [0.0, 11.82, 15.65], [-1.87, 14.1, 17.01], [0.0, 11.0, 17.48], [-1.87, 11.51, 17.52], [-5.6, 7.9, 18.77], [-1.87, 13.26, 18.81], [0.0, 10.16, 19.28], [0.0, 11.6, 20.66], [-1.88, 12.45, 20.66], [-0.02, 10.16, 22.02], [-1.88, 13.21, 22.47], [-5.62, 7.92, 22.53], [-1.88, 11.48, 23.72], [0.04, 11.02, 23.89], [-1.92, 14.12, 24.39], [-1.88, 12.5, 25.47], [0.01, 11.97, 25.5], [-0.0, 9.28, 7.06], [1.86, 6.07, 7.71], [0.0, 6.62, 7.54], [1.87, 7.88, 8.8], [-0.0, 8.33, 8.72], [1.86, 5.28, 9.35], [1.87, 6.78, 10.7], [0.0, 7.6, 10.65], [1.87, 5.31, 12.03], [0.0, 8.41, 12.49], [1.87, 7.9, 12.54], [0.0, 6.66, 13.78], [1.87, 6.15, 13.83], [0.0, 9.25, 14.29], [0.0, 7.8, 15.65], [1.87, 6.97, 15.65], [0.0, 9.25, 17.01], [1.87, 6.15, 17.48], [0.0, 6.66, 17.52], [1.87, 7.9, 18.77], [0.0, 8.41, 18.81], [1.87, 5.31, 19.28], [1.87, 6.76, 20.64], [0.01, 7.61, 20.63], [1.91, 5.26, 21.98], [0.03, 8.45, 22.46], [1.89, 7.91, 22.47], [0.06, 6.65, 23.7], [1.87, 6.1, 23.73], [0.09, 9.25, 24.34], [0.03, 7.68, 25.51], [1.97, 6.82, 25.56], [-3.73, 9.28, 7.06], [-1.87, 6.07, 7.71], [-3.73, 6.62, 7.54], [-1.87, 7.88, 8.8], [-3.73, 8.33, 8.72], [-1.87, 5.28, 9.35], [-1.87, 6.78, 10.7], [-3.73, 7.6, 10.65], [-1.87, 5.31, 12.03], [-3.73, 8.41, 12.49], [-1.87, 7.9, 12.54], [-3.73, 6.66, 13.78], [-1.87, 6.15, 13.83], [-3.73, 9.25, 14.29], [-3.73, 7.8, 15.65], [-1.87, 6.97, 15.65], [-3.73, 9.25, 17.01], [-1.87, 6.15, 17.48], [-3.73, 6.66, 17.52], [-1.87, 7.9, 18.77], [-3.73, 8.41, 18.81], [-1.87, 5.31, 19.28], [-1.86, 6.8, 20.62], [-3.74, 7.62, 20.65], [-1.83, 5.33, 21.91], [-3.74, 8.42, 22.48], [-1.85, 7.93, 22.51], [-3.74, 6.66, 23.67], [-1.86, 6.24, 23.8], [-3.73, 9.25, 24.37], [-3.7, 7.73, 25.62], [-1.86, 7.08, 25.42], [1.86, 4.43, 7.06], [-3.73, 10.93, 7.71], [1.87, 1.77, 7.54], [-3.73, 12.74, 8.8], [1.86, 3.48, 8.72], [-3.73, 10.13, 9.35], [-3.73, 11.63, 10.7], [1.87, 2.74, 10.65], [-3.73, 10.16, 12.03], [1.87, 3.56, 12.49], [-3.73, 12.75, 12.54], [1.87, 1.81, 13.78], [-3.73, 11.0, 13.83], [1.87, 4.4, 14.29], [1.87, 2.95, 15.65], [-3.73, 11.82, 15.65], [1.87, 4.4, 17.01], [-3.73, 11.0, 17.48], [1.87, 1.81, 17.52], [-3.73, 12.75, 18.77], [1.87, 3.56, 18.81], [-3.73, 10.16, 19.28], [-3.74, 11.58, 20.67], [1.87, 2.71, 20.64], [-3.78, 10.15, 22.05], [1.85, 3.52, 22.45], [-3.75, 12.73, 22.54], [1.81, 1.76, 23.78], [-3.75, 10.99, 23.9], [1.84, 4.37, 24.3], [1.83, 2.84, 25.49], [-3.76, 11.91, 25.59], [-1.87, 4.43, 7.06], [-0.0, 1.22, 7.71], [3.73, 6.62, 7.54], [-0.0, 3.03, 8.8], [-1.87, 3.48, 8.72], [-0.0, 0.43, 9.35], [-0.0, 1.93, 10.7], [-1.87, 2.74, 10.65], [0.0, 0.46, 12.03], [-1.87, 3.56, 12.49], [0.0, 3.04, 12.54], [3.73, 6.66, 13.78], [0.0, 1.29, 13.83], [-1.87, 4.4, 14.29], [-1.87, 2.95, 15.65], [0.0, 2.12, 15.65], [-1.87, 4.4, 17.01], [0.0, 1.29, 17.48], [3.73, 6.66, 17.52], [0.0, 3.04, 18.77], [-1.87, 3.56, 18.81], [0.0, 0.46, 19.28], [-0.01, 1.88, 20.66], [-1.86, 2.72, 20.61], [-0.02, 0.43, 22.06], [-1.85, 3.64, 22.39], [0.0, 3.05, 22.49], [3.74, 6.65, 23.68], [-0.05, 1.26, 23.81], [-1.88, 4.46, 24.19], [-1.96, 2.98, 25.35], [-0.09, 2.3, 25.71], [-3.53, 9.12, 45.98], [-4.71, 10.75, 46.72], [-3.83, 12.58, 45.6], [-0.1, 7.7, 44.76], [2.27, 4.68, 45.47], [-1.36, 9.43, 45.38], [3.44, 6.16, 44.26], [1.96, 8.15, 44.1], [-1.91, 10.09, 43.1], [-3.26, 11.91, 43.27], [-5.09, 11.2, 42.03], [-1.38, 6.36, 41.92], [0.99, 3.35, 41.99], [-2.75, 8.22, 42.02], [1.91, 5.14, 40.86], [0.52, 6.98, 40.83], [-3.22, 8.77, 39.8], [-4.61, 10.62, 39.83], [-3.69, 12.4, 38.67], [0.04, 7.55, 38.64], [2.4, 4.56, 38.66], [-1.33, 9.41, 38.65], [3.31, 6.35, 37.51], [1.92, 8.19, 37.49], [-1.82, 9.99, 36.46], [-3.21, 11.83, 36.48], [-5.09, 11.19, 35.32], [-1.36, 6.34, 35.29], [1.0, 3.34, 35.32], [-2.73, 8.2, 35.31], [1.91, 5.14, 34.16], [0.52, 6.98, 34.14], [-3.22, 8.77, 33.11], [-4.61, 10.62, 33.13], [-3.72, 12.42, 32.04], [-0.01, 7.54, 31.94], [2.43, 4.61, 31.93], [-1.36, 9.41, 31.93], [3.31, 6.46, 30.8], [1.9, 8.24, 30.88], [-1.75, 9.74, 29.62], [-3.13, 11.74, 29.87], [-5.19, 11.4, 29.09], [-1.69, 6.33, 28.55], [1.32, 3.61, 28.46], [-2.99, 8.24, 28.39], [1.96, 5.91, 27.29], [0.27, 7.19, 27.91], [-0.73, 11.55, 45.98], [-1.92, 13.18, 46.72], [-6.63, 10.15, 45.6], [-2.9, 5.27, 44.76], [-0.53, 2.25, 45.47], [-4.16, 7.01, 45.38], [0.64, 3.74, 44.26], [-0.84, 5.72, 44.1], [-4.7, 7.66, 43.1], [-6.06, 9.48, 43.27], [-2.29, 13.62, 42.03], [1.42, 8.79, 41.92], [3.79, 5.78, 41.99], [0.05, 10.64, 42.02], [-0.89, 2.71, 40.86], [-2.28, 4.55, 40.83], [-0.42, 11.2, 39.8], [-1.81, 13.05, 39.83], [-6.49, 9.98, 38.67], [-2.76, 5.12, 38.64], [-0.4, 2.13, 38.66], [-4.13, 6.98, 38.65], [0.51, 3.92, 37.51], [-0.88, 5.77, 37.49], [-4.62, 7.56, 36.46], [-6.01, 9.41, 36.48], [-2.29, 13.62, 35.32], [1.44, 8.76, 35.29], [3.8, 5.77, 35.32], [0.06, 10.62, 35.31], [-0.89, 2.71, 34.16], [-2.28, 4.55, 34.14], [-0.42, 11.2, 33.11], [-1.81, 13.05, 33.13], [-6.52, 10.02, 32.04], [-2.78, 5.15, 31.99], [-0.35, 2.21, 31.91], [-4.16, 7.01, 31.96], [0.52, 4.07, 30.74], [-0.96, 5.79, 30.78], [-4.65, 7.46, 29.73], [-6.01, 9.44, 29.81], [-2.49, 13.74, 29.19], [1.41, 8.98, 28.71], [3.88, 5.85, 28.55], [-0.05, 10.71, 28.5], [-0.57, 2.77, 27.59], [-2.25, 4.38, 27.5]], "largest_force_eV_per_A": 0.007}, "run_times": ["structure search with the learned potential PET-MAD and D3 (256 atoms): 569 s on 16 vCPUs (AMD EPYC).", "r²SCAN+rVV10 potentials and edges of a bulk crystal in our DFT code, 2 runs (8 to 16 atoms): 7 to 15 s each on 16 vCPUs (AMD EPYC, Intel Xeon).", "HSE06 band edges of a bulk crystal in our DFT code, 2 runs (8 to 16 atoms): 20 to 21 s each on 16 vCPUs (Intel Xeon).", "r²SCAN+rVV10 relaxation of a slab in our DFT code, 5 runs (96 to 256 atoms): 106 to 1,148 s each on 16 vCPUs (AMD EPYC, Intel Xeon).", "r²SCAN+rVV10 single point of a slab in our DFT code, 5 runs (96 to 256 atoms): 54 to 1,077 s each on 16 vCPUs (Intel Xeon)."]}